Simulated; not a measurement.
{"reaction": "Pt(CO)3(NCMe) → Pt(CO)3 + MeCN", "what": "Loss of NCMe from (acetonitrile)tricarbonylplatinum as a neutral molecule, in the gas", "ligands": {"CO": "carbonyl", "NCMe": "acetonitrile"}, "about": "Each species is calculated as one uncharged molecule in vacuum, in its lowest form found, whatever its form in a real solid, liquid or vapour. Molecules are chosen to fill series, and some have never been made.", "series": ["Loss of L from Pt(CO)3L as a neutral molecule, in the gas"], "method": {"program": "The DFT code, in Gaussian basis sets, with all electrons and scalar relativity (X2C).", "structures": "Shapes, conformers and spins were searched with the learned potential OrbMol-v2. The lowest few of each spin were then relaxed in PBE0-D3(BJ), which also gave the harmonic vibrations. That used x2c-TZVPPall on C and H, and the energies' basis on other atoms."}, "no_result": "No intact minimum of Pt(CO)3(NCMe) was found: in PBE0-D3(BJ) it rearranged as it relaxed, with 1 N–Pt bond broken.", "run_times": ["search over shapes, conformers and spins, with the learned potential OrbMol-v2, 3 runs (6 to 13 atoms): 12 to 77 s each on 4 vCPUs (AMD EPYC).", "PBE0-D3(BJ) relaxations and vibrations, in the DFT code (13 atoms): 383 s on 8 vCPUs (AMD EPYC).", "PBE0-D3(BJ) relaxations and vibrations, in the DFT code, 2 runs (6 to 7 atoms): 22 to 726 s each on 4 vCPUs (AMD EPYC).", "single points in four functionals, with PBE0's charges and bond orders, in the DFT code, 2 runs (6 to 7 atoms): 14 to 111 s each on 4 vCPUs (AMD EPYC)."]}